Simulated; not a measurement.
{"formula": "Tl2In2Se3", "space_group": "C2/m", "property": "plasma frequency and Fermi velocity", "method": {"name": "r²SCAN+rVV10", "program": "The DFT code and BoltzTraP2 26.3.1", "known_error": "In our tests on 28 metals, its plasma frequencies missed the measured ones by 13% in the median and were mostly too high, most of all in the magnets Fe and FeSn, at 1.7 and 2.6 times the measured."}, "caution": "Some of these results are doubtful; see the notes after them.", "values": {"plasma_frequency_eV": null, "rms_fermi_velocity_1e5_m_per_s": null, "resistivity_times_mean_free_path_1e-16_ohm_m2": null}, "structure": {"cell": {"a": 7.304, "b": 12.492, "c": 9.656, "beta": 103.79}, "sites": [["Tl", "2a", 0, 0, 0], ["Tl", "2d", 0, 0.5, 0.5], ["Tl", "4g", 0, 0.3412, 0], ["In", "8j", 0.0489, 0.17, 0.6476], ["Se", "4i", 0.2505, 0, 0.7521], ["Se", "8j", 0.2412, 0.1666, 0.2314]], "relaxed_in": "r²SCAN+rVV10", "starting_structure": "a guess, made by putting other elements into another crystal's structure, and relaxing or resizing it with learned potentials"}, "ground_state": {"method": "r²SCAN+rVV10", "program": "dft", "energy_above_hull_meV_per_atom": 5, "magnetic_order": "none"}, "notes_on_the_results": {"notes": ["BoltzTraP2 interpolated the bands from 16004 irreducible k-points. The sums over the Fermi surface are at 300 K, without spin–orbit coupling. The plasma frequency is Drude's, unscreened. All electrons are taken to have one mean free path λ, which isn't calculated. Correlations that make electrons heavier are left out. The figures below failed a check, so they are only a guide, and aren't given as values.", "The plasma frequency is 0.34 eV at 2° from the normal to the ab plane, 0.15 at 2° from a and 0.14 along b, with a root mean square of 0.23. The root-mean-square velocity is 3.42 × 10⁵ m/s. On their own k-mesh, these sums have 0.005 states per eV and atom at the Fermi level.", "The resistivity times λ is 1900 × 10⁻¹⁶ Ω m² at 3° from the normal to the ab plane, 6000 at 3° from a and 6700 along b, with a harmonic mean of 3600. A product of over 999 isn't given as a value, since it is only rough, and the k-mesh's noise can make it far too low.", "With under 0.02 states per eV and atom at the Fermi level the sums are unsure, since the k-meshes may miss or misjudge such small pockets of carriers. The valence and conduction bands overlap by next to nothing, if at all, so the number of carriers depends strongly on the temperature.", "A plasma frequency under 0.2 eV may be mostly the k-mesh's noise.", "The remaining notes are on the crystal's structure and ground state.", "The crystal's relaxation began in space group Cm with 14 atoms in the primitive cell, and ended within 0.03 Å of the higher symmetry of space group C2/m.", "The ground state's bands, in r²SCAN+rVV10, touch or overlap only slightly, and that functional can close a real gap."]}, "run_times": {"this_property": ["r²SCAN+rVV10 single point with band energies, 24 runs (14 atoms, 135 k-points): from 26 s (bands at 160 k-points) to 6.4 min (bands at 2,000 k-points) on 16 vCPUs, summing to 80 min.", "BoltzTraP2, band interpolation and Boltzmann transport, 5 runs (14 atoms, 2 bands): from 2 s (64 irreducible k-points) to 29 s (2,769 irreducible k-points) on 4 vCPUs (Intel Xeon), summing to 39 s.", "BoltzTraP2, band interpolation and Boltzmann transport, 2 runs (14 atoms, 2 bands): 3.0 min (7,911 irreducible k-points) and 17 min (16,004 irreducible k-points) on 32 vCPUs (Intel Xeon).", "Together these used 32 vCPU-hours."]}}